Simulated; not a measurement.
{"formula": "YBi3V4O16", "space_group": "C222", "property": "elastic stiffness", "method": {"name": "r²SCAN, from the stresses under strains of about 1% with the atoms relaxed, at 0 K", "program": "dft", "known_error": "In our tests of r²SCAN on semiconductors and insulators without moments, the bulk modulus was typically 6% from the measured one (167 crystals), and the shear modulus 4%, mostly too high (57)."}, "notes": ["The constants are the independent ones, in Voigt's notation, with x along a and y in the plane of a and b.", "The first three moduli are a polycrystal's, as Hill's means of Reuss's and Voigt's bounds, and they give the sound speeds and the Debye temperature. The hydrostatic bulk modulus is a single crystal's, in the limit of zero pressure. The minimum conductivity is Cahill's estimate of what vibrations alone would carry in the same solid fully disordered, at high temperature, and isn't the crystal's.", "An elastically stable crystal can still have unstable vibrations.", "The values leave out spin–orbit coupling.", "The remaining notes are on the crystal's structure and ground state.", "With spin–orbit coupling a gap in r²SCAN is usually too narrow, so it needn't be nearer the real one than the gap without."], "caution": "Some of these results are doubtful; see the notes after them.", "structure": {"cell": {"a": 6.401, "b": 10.256, "c": 10.285}, "sites": [["Y", "2a", 0, 0, 0], ["Bi", "2c", 0.5, 0, 0.5], ["Bi", "4k", 0.25, 0.25, 0.2472], ["V", "2b", 0, 0.5, 0], ["V", "2d", 0, 0, 0.5], ["V", "4k", 0.25, 0.25, 0.7556], ["O", "8l", 0.0811, 0.1574, 0.8463], ["O", "8l", 0.0814, 0.3408, 0.6635], ["O", "8l", 0.17, 0.0911, 0.4093], ["O", "8l", 0.174, 0.4106, 0.0893]], "relaxed_in": "r²SCAN", "starting_structure": "a guess, made by putting other elements into another crystal's structure, and relaxing or resizing it with learned potentials"}, "values": {"bulk_modulus_GPa": 128, "shear_modulus_GPa": 41.2, "young_modulus_GPa": 112, "poisson_ratio": 0.35, "elastically_stable": true, "elastic_constants_GPa": {"C11": 295, "C12": 90.1, "C13": 90.9, "C22": 142, "C23": 120, "C33": 143, "C44": 84.9, "C55": 40.2, "C66": 40.3}, "density_g_per_cm3": 5.78, "hydrostatic_bulk_modulus_GPa": 124, "bulk_modulus_bounds_GPa": [124, 131], "shear_modulus_bounds_GPa": [30.7, 51.7], "universal_anisotropy_index": 3.5, "bulk_over_shear_modulus": 3.1, "young_moduli_along_x_y_z_GPa": [233, 40.8, 41.0], "linear_compressibilities_along_x_y_z_per_TPa": [1.33, 3.47, 3.25], "longitudinal_sound_speed_km_per_s": 5.62, "transverse_sound_speed_km_per_s": 2.67, "mean_sound_speed_km_per_s": 3.0, "debye_temperature_K": 370, "minimum_lattice_thermal_conductivity_W_per_m_K": 1.0}, "ground_state": {"method": "r²SCAN", "program": "dft", "energy_above_hull_meV_per_atom": 3, "magnetic_order": "none"}, "notes_on_the_results": {"notes": ["The crystal is so anisotropic that its polycrystal's shear modulus, and what follows from that, is only a rough guide.", "The remaining notes are on the crystal's structure and ground state.", "Without spin–orbit coupling, a wide gap in r²SCAN of an oxide of Bi is typically within about 10% of the measured edge of absorption."]}, "run_times": {"this_property": ["r²SCAN relaxation in a fixed cell for the elastic constants, 7 runs (24 atoms, 48 k-points): from 13 s (2 steps) to 44 s (8 steps) on 16 vCPUs (AMD EPYC), summing to 3.8 min."]}}